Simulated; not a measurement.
{"series": "Re at the grain boundaries of Cu (fcc)", "what_changes": "the boundary", "about": "These values are gathered from the members' own records, and the series may have further members that aren't given here. A pair of members is compared in the methods that have both. The methods disagree on it if two put it in opposite orders, each by more than any stated margin, and it's otherwise too close to tell if one is within that margin. Signs are counted likewise. A percentage is null where the mean size is within the margin. Agreement between methods doesn't show that they're right.", "quantities": [{"quantity": "segregation energy, in eV: the guest's lowest form at the boundary less its lowest in the bulk, so negative where it's bound", "methods_and_checks": ["r²SCAN relaxations, from a learned potential's search, with the other methods as single points on those structures, scaled to their own lattices. They're at 0 K, with one guest in a small periodic cell. In our tests on 14 cases in metals, twice the area moved the lowest segregation energy by 0.04 eV on average (6% of the mean size, and at most 0.20 eV), and the change in the work of separation by 0.05 eV on average (5% of the mean size, and at most 0.39 eV). Harder searches on other potentials found a form over 0.05 eV lower, in the bulk or at the boundary, in none of 40 random cases, and on the faces in 1 of 40. This sort missed its lab check, of segregation energies in metals. Differences between guests' enthalpies in one metal were off by 0.43 eV, or 139% of their measured size. The median of three of our higher-energy boundaries stood for a polycrystal. Ours is the lowest site's energy at 0 K, while a measurement is made hot, and averages over many sites."], "members": [{"member": "Σ3 (111)[1-10] symmetric tilt boundary", "r²SCAN": 0.0, "PBEsol": 0.0, "RPBE": -0.01}, {"member": "Σ11 (113)[1-10] symmetric tilt boundary", "r²SCAN": -0.09, "PBEsol": -0.11, "RPBE": -0.03}, {"member": "Σ3 (112)[1-10] symmetric tilt boundary", "r²SCAN": -0.15, "PBEsol": -0.16, "RPBE": -0.08}, {"member": "Σ5 (310)[001] symmetric tilt boundary", "r²SCAN": -0.39, "PBEsol": -0.4, "RPBE": -0.15}, {"member": "Σ5 (210)[001] symmetric tilt boundary", "r²SCAN": -0.15, "PBEsol": -0.17, "RPBE": 0.0}], "agreement": {"margin": 0.05, "all methods": {"on_each_member's_sign": {"agree": 2, "disagree": 0, "too_close_to_tell": 3}, "on_each_pair's_order": {"agree": 5, "disagree": 0, "too_close_to_tell": 5}}, "PBEsol against r²SCAN": {"on_each_member's_sign": {"agree": 4, "disagree": 0, "too_close_to_tell": 1}, "on_each_pair's_order": {"agree": 8, "disagree": 0, "too_close_to_tell": 2}, "mean_difference": -0.012, "mean_absolute_difference_as_percent_of_the_mean_size": 7.7, "mean_absolute_difference_in_changes_between_members_as_percent_of_their_mean_size": 6.0}, "RPBE against r²SCAN": {"on_each_member's_sign": {"agree": 2, "disagree": 0, "too_close_to_tell": 3}, "on_each_pair's_order": {"agree": 5, "disagree": 0, "too_close_to_tell": 5}, "mean_difference": 0.102, "mean_absolute_difference_as_percent_of_the_mean_size": 67.9, "mean_absolute_difference_in_changes_between_members_as_percent_of_their_mean_size": 70.2}}}, {"quantity": "change in the ideal work of separation, in eV for each guest, when the boundary is parted into two free faces, with the guest in its lowest form on or just under either face", "methods_and_checks": ["r²SCAN relaxations, from a learned potential's search, with the other methods as single points on those structures, scaled to their own lattices. They're at 0 K, with one guest in a small periodic cell. In our tests on 14 cases in metals, twice the area moved the lowest segregation energy by 0.04 eV on average (6% of the mean size, and at most 0.20 eV), and the change in the work of separation by 0.05 eV on average (5% of the mean size, and at most 0.39 eV). Harder searches on other potentials found a form over 0.05 eV lower, in the bulk or at the boundary, in none of 40 random cases, and on the faces in 1 of 40. This sort passed its lab check, of the sign of a guest's effect on cohesion in metals. Most of those measurements are loose, and the size of the change is unchecked."], "members": [{"member": "Σ3 (111)[1-10] symmetric tilt boundary", "r²SCAN": 0.09, "PBEsol": 0.1, "RPBE": 0.1}, {"member": "Σ11 (113)[1-10] symmetric tilt boundary", "r²SCAN": -0.04, "PBEsol": -0.03, "RPBE": -0.1}, {"member": "Σ3 (112)[1-10] symmetric tilt boundary", "r²SCAN": 0.11, "PBEsol": 0.12, "RPBE": 0.05}, {"member": "Σ5 (310)[001] symmetric tilt boundary", "r²SCAN": 0.08, "PBEsol": 0.1, "RPBE": -0.12}, {"member": "Σ5 (210)[001] symmetric tilt boundary", "r²SCAN": -0.2, "PBEsol": -0.17, "RPBE": -0.3}], "agreement": {"margin": 0.05, "all methods": {"on_each_member's_sign": {"agree": 2, "disagree": 1, "too_close_to_tell": 2}, "on_each_pair's_order": {"agree": 6, "disagree": 0, "too_close_to_tell": 4}}, "PBEsol against r²SCAN": {"on_each_member's_sign": {"agree": 4, "disagree": 0, "too_close_to_tell": 1}, "on_each_pair's_order": {"agree": 7, "disagree": 0, "too_close_to_tell": 3}, "mean_difference": 0.016, "mean_absolute_difference_as_percent_of_the_mean_size": 15.4, "mean_absolute_difference_in_changes_between_members_as_percent_of_their_mean_size": 6.7}, "RPBE against r²SCAN": {"on_each_member's_sign": {"agree": 2, "disagree": 1, "too_close_to_tell": 2}, "on_each_pair's_order": {"agree": 6, "disagree": 0, "too_close_to_tell": 4}, "mean_difference": -0.082, "mean_absolute_difference_as_percent_of_the_mean_size": 82.7, "mean_absolute_difference_in_changes_between_members_as_percent_of_their_mean_size": 61.3}}}]}